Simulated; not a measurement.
{"property": "local vibrational modes of a defect", "host": "β-Si₃N₄", "formula": "Si3N4", "defect": "S on a site of N", "symbol": "S_N", "charge": "-3", "space_group_of_the_host": "P6_3/m", "series": ["Local modes of an atom on a site of N in β-Si₃N₄", "Local modes of S_N in β-Si₃N₄, by charge", "Local modes of S_N(-3) across hosts"], "method": "Every value is calculated by DFT, and not measured, in the plane-wave PAW program VASP 6.6.1, and is in the meta-GGA r²SCAN unless it's under another method's name. The cell has 84 sites, on the lattice of r²SCAN in our DFT code, with one mean-value k-point, a cutoff of 500 eV and the PAW files N_GW_new, S_GW and Si. Its charge has a uniform background, and its forces no correction for that. Each run began with a rough one in PBEsol, from neutral atoms, whose mismatch in charge can set off a BRMIX warning there. The form and spin that it starts from were the lowest at this charge in HSE06, in a search of many sites, shapes and spins in our DFT code, in which this charge is stable for some Fermi levels. That leaves out states whose carrier spreads into the host's bands. Such a search misses a lower form in about 4% of cases. r²SCAN relaxed that start, and moved the light atom (S#1) by ±0.02 Å along three axes. The other force constants began as the perfect supercell's in r²SCAN, with guessed springs for new bonds. Those that a local mode needs were then calculated, by further moves along it, until at least 95% of it lay along calculated moves. That analysis is by our own code. To compare methods, the screened hybrid HSE06 and the GGAs PBEsol and RPBE were each set to relax the defect in that cell, and to move one light atom there along its stiffest axis. All keep that one lattice. Each method's own would change its values. There is no dispersion term, spin–orbit coupling, temperature or zero-point expansion of the lattice.", "lab_check": "For modes of heavier atoms, r²SCAN passed a check against 45 measured lines in semiconductors, with none in an oxide. It found no mode for one. Its harmonic values of the rest were 2.0% off on average and 9% at worst, and its changes between defects in one host were 8% off, with the right sign in 269 of the 270 that were over 3%. HSE06 was about 2% off, and PBEsol and RPBE 3 to 4% too low. Over both H and heavier atoms, 45 isotope shifts were 4.6% off. Most of the measured lines were read in abstracts, reviews and tables, and no mode in a gap of the host's bands was among them.", "known_error": "In 95 defects in oxides, nitrides and other crystals with wide gaps, a cell of about twice this size changed local modes by 0.5% on average and 2.6% at most, but for one that relaxed otherwise. A 2×2×2 k-mesh changed those of about 120 defects by 0.2% on average and 3% at most. Harder PAW files at 950 eV changed 115 defects' modes by 0.5% on average and 7% at most. Moving every atom changed three defects' by at most 0.2%. A mode near a band's edge can count as local in one cell and not in another, and one can be missed if it's weakly localised, above all in a gap, or if it lies mostly on a displaced neighbour. Under 1,000 cm⁻¹ HSE06's values, which come from its forces, are now and then rough. ", "definitions": "A local mode here lies outside the perfect crystal's phonon bands (over 1% above their top, or in a gap and 2.5% clear of them), and has at least 30% of its kinetic energy on the light atoms and their neighbours. The defect's other atoms may have modes of their own, which are given apart, and only where they were calculated and lie over 2% above the bands. The point group is that of the atoms within about 3 Å of the defect, to 0.05 Å. Modes that it makes degenerate are given as one, at their mean, since the cell's shape and its k-points can split them, and can lower the point group too. Wavenumbers are harmonic unless they're called anharmonic, and are for each element's commonest isotope. Whether a mode shows in infrared absorption or Raman scattering isn't calculated. A light atom's force constants and own wavenumbers are with every other atom held, along its three principal axes, and aren't lines of a spectrum. Its quartiles are those of the wavenumbers among which its kinetic energy along that axis is shared once all atoms move. Inside the host's bands these are rough, since they rest mostly on the perfect crystal's force constants, and are no sharp lines. A small v is a vacancy.", "structure_in_r²SCAN": {"shape": "One S lies between the sites, with 3 Si at 2.20 to 2.84 Å and 4 N at 2.63 to 2.81 Å. A 3-fold site of N is empty, 2.21 Å from the S. Of the host's other atoms, these have drawn together: Si–Si from 3.05 to 2.45 Å and Si–Si from 3.05 to 2.45 Å.", "point_group": "C1, but within 0.15 Å of Cs", "atoms_Å": {"S#1": "0.000 0.000 0.000", "Si#2": "-1.877 1.149 -0.005", "Si#3": "1.926 1.220 -0.009", "N#4": "2.594 -0.460 -0.008"}, "largest_force_left_eV/Å": 0.008}, "electrons_in_r²SCAN": {"net_spin_μB": 0, "least_gap_within_one_spin_at_the_k_point_eV": 2.5, "energies_of_other_net_spins_above_it_unrelaxed_eV": {"2 μB": 2.04}}, "top_of_the_host's_phonon_bands_in_r²SCAN": "1121 cm⁻¹, from the force constants of a perfect cell of 168 sites. Those lack the long-range field of the longest longitudinal optical waves, which may lie higher, or in a gap. Without that field a gap among the optical bands can also close, and a mode in it then isn't listed.", "local_modes": "In r²SCAN none was found about S#1, whose motion is shared among the host's own modes, or only weakly localised.", "light_atoms_in_r²SCAN": [{"atom": "S#1", "neighbours_Å": {"Si#2": 2.201, "Si#3": 2.28, "N#4": 2.634}, "principal_axes": [{"axis": "-1.00 -0.02 0.00", "force_constant_eV/Å²": 19.9, "own_wavenumber_cm⁻¹": 411, "quartiles_cm⁻¹": [310, 370, 480]}, {"axis": "-0.02 1.00 0.00", "force_constant_eV/Å²": 16.9, "own_wavenumber_cm⁻¹": 379, "quartiles_cm⁻¹": [240, 350, 420]}, {"axis": "0.00 0.00 1.00", "force_constant_eV/Å²": 3.89, "own_wavenumber_cm⁻¹": 182, "quartiles_cm⁻¹": [100, 100, 100]}]}], "own_wavenumber_of_S#1_along_its_stiffest_axis": {"by_method_cm⁻¹": {"r²SCAN": 411, "HSE06": 411, "PBEsol": 391, "RPBE": 398}, "methods'_range_as_%_of_their_mean": 5.0}, "bonds_by_method_Å": {"mean from S#1 to Si#2 and Si#3": {"r²SCAN": 2.24, "HSE06": 2.241, "PBEsol": 2.258, "RPBE": 2.254}}, "host_crystal": {"primitive_cell_Å": ["0.0000 0.0000 -2.9061", "3.8027 -6.5865 0.0000", "-7.6055 0.0000 0.0000"], "supercell_matrices": {"84 sites": [[2, 1, 0], [2, -1, -1], [-2, 0, -1]]}}, "run_times": ["r²SCAN relaxation, force constants and local modes, in VASP, in the small cell (84 atoms): 502 s on 16 vCPUs (AMD EPYC).", "HSE06 relaxation and displacements, in VASP, in the small cell (84 atoms): 1,087 s on 16 vCPUs (AMD EPYC).", "PBEsol relaxation and displacements, in VASP, in the small cell (84 atoms): 226 s on 16 vCPUs (Intel Xeon).", "RPBE relaxation and displacements, in VASP, in the small cell (84 atoms): 231 s on 16 vCPUs (Intel Xeon).", "r²SCAN single point at another spin, in VASP, in the small cell (84 atoms): 118 s on 16 vCPUs (AMD EPYC)."]}